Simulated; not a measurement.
{"subject": "Diffusion of B along the Σ5 (310)[001] symmetric tilt boundary of W (bcc)", "series": ["Solutes and the host's own atoms diffusing along the Σ5 (310)[001] symmetric tilt boundary of W (bcc), in which the moving element changes", "Diffusion of B along grain boundaries of W (bcc), in which the boundary changes", "Diffusion of B along the Σ5 (310)[001] symmetric tilt boundary of metals, in which the host changes"], "method": "Plane-wave PAW r²SCAN, at a cutoff of 330 eV, with no spin–orbit coupling, zero-point energy, tunnelling or entropy. The periodic cell has 130 sites and one defect, 9.4 Å from its images. Its size is fixed, as are the atoms at its second boundary, 13.3 Å away. The perfect crystal's cell has 128 sites, and meshes that are about as dense. A learned potential proposed the defect's forms and the hops between them, some of several atoms at once, within about 4.5 Å of the boundary. An optimiser of ours then relaxed on r²SCAN's forces the forms that might be lowest, and the forms and saddles of the lowest routes, aiming at 0.03 eV/Å, on 5 k-points and with a Gaussian smearing of 0.25 eV. Those runs had no spin. Hops in which atoms pass from site to site in a ring round the cell were left out. Each relaxed hop was traced from end to end, in steps that move no atom by more than about 1 Å, so a short one may have no points but its ends and its top. No frequencies were calculated. Each energy is a single point on 26 k-points, with a search for lower electronic states, extrapolated from a smearing of 0.15 eV. There the program solves a few k-points and interpolates to the rest, and the search's trials take a coarser mesh. The other methods are such single points on r²SCAN's deciding structures, on 26 k-points, scaled to their own volume of W: PBEsol (330 eV, lengths × 0.9952) and RPBE (330 eV, lengths × 1.0091). Lengths, charges and moments are r²SCAN's. A route is a chain of hops that carries B on without end, at least partly along the named direction, and its migration barrier is its highest point over that defect's lowest form. Each activation energy counts from the lowest state in its own cell, so where the boundary binds the mover it can have a higher one than the crystal and still carry more. An activation energy adds the cost of forming that defect from the lowest state of B in the same cell, with the host's atoms taken from or given to the perfect crystal. B was made to travel only as an interstitial.", "known_errors": "In random cases without a gap, a second search, twice as hard and on another potential, changed the easiest direction's value by 0.03 eV on average (2% of the mean value), and by over 0.1 eV in 4 of 32, and the other direction's by 0.02 eV on average (1% of the mean value), and by over 0.1 eV in 3 of 32. In tests, mostly of metals' grain boundaries, a new search in a cell of about twice the area changed the easiest direction's value by 0.15 eV on average (8% of the mean value), and by over 0.1 eV in 7 of 12, and the other direction's by 0.13 eV on average (6% of the mean value), and by over 0.1 eV in 3 of 11. One ordered boundary or interface at 0 K isn't a real one, which is more disordered and has many routes.", "lab_check": "This sort missed its lab check, of activation energies in metals. Differences between guests in one metal were off by 0.41 eV, or 148% of their measured size. Differences between metals' self-diffusion were off by 0.50 eV, or 54% of their measured size. Most guests' measurements are of the triple product, which includes segregation, and were compared with the route's top over the guest in the perfect crystal. The median of three of our higher-energy boundaries stood for a polycrystal. Each was taken in its easiest direction, though a real polycrystal needs the harder ones too.", "clean_boundary": {"method": "r²SCAN", "crystal": "bcc", "sigma": 5, "disorientation_deg": 36.87, "energy_J_m2": 2.387, "excess_volume_A": 0.31, "work_of_separation_J_m2": 5.77, "roomiest_hole_radius_A": 2.23, "roomiest_hole_radius_in_the_bulk_A": 1.77, "repeat_in_coincidence_cells": 1, "found_by": "A search of 2,115 trials on interatomic potentials, ranked by the learned PET-MAD, varied the grains' slide, the boundary's number of atoms and its repeat, at the crystal's composition. r²SCAN relaxed the lowest candidates, and this is the lowest of those that ended soundly, or the simplest that ties with it."}, "in_the_perfect_crystal": [{"defect": "B on a site", "searched": {"PET-MAD": {"starts": 5, "forms": 1}, "r²SCAN": {"forms": 1}}, "forms": [{"form": "A", "B": {"neighbours_A": {"W": [2.35, 2.35, 2.35, 2.35, 2.43]}, "next_atom_beyond_those_A": 3.24, "Voronoi_volume_A3": 14.9, "from_the_nearest_W_site_A": 0.78, "Bader_charge_e": -0.78}, "over_the_lowest_form_eV": {"r²SCAN": 0.0}}], "lowest_form_over_the_lowest_state_of_B_here_eV": {"r²SCAN": 0.6, "PBEsol": 0.4, "RPBE": 0.55}}, {"defect": "B as an interstitial", "searched": {"PET-MAD": {"starts": 18, "forms": 1, "paths": 9}, "r²SCAN": {"forms": 1, "paths": 1}}, "forms": [{"form": "A", "B": {"neighbours_A": {"W": [1.97, 1.97, 2.21, 2.21, 2.21, 2.21]}, "next_atom_beyond_those_A": 3.55, "Voronoi_volume_A3": 9.6, "Bader_charge_e": -1.28}, "over_the_lowest_form_eV": {"r²SCAN": 0.0}}], "lowest_form_over_the_lowest_state_of_B_here_eV": {"r²SCAN": 0.0, "PBEsol": 0.0, "RPBE": 0.0}, "main_hops": [{"hop": 1, "between_forms": ["A", "A"], "atoms_that_move_A": [["B", 1.58]], "B_at_the_top": {"neighbours_A": {"W": [2.03, 2.03, 2.03, 2.03]}, "next_atom_beyond_those_A": 2.79, "Voronoi_volume_A3": 10.5, "Bader_charge_e": -0.98}, "top_over_its_two_ends_eV": {"r²SCAN": [1.7, 1.7]}, "top_over_the_lowest_form_eV": {"r²SCAN": 1.7}}], "lowest_route_in_any_direction": {"hops_in_a_repeat": 2, "repeat_A": 3.17, "highest_hop": 1, "migration_barrier_eV": {"r²SCAN": 1.7, "PBEsol": 1.6, "RPBE": 1.57}}}], "at_the_boundary": [{"defect": "B on a site", "searched": {"PET-MAD": {"starts": 21, "forms": 7}, "r²SCAN": {"forms": 2}}, "forms": [{"form": "A", "B": {"height_A": 0.09, "neighbours_A": {"W": [2.26, 2.3, 2.36, 2.38, 2.43, 2.43, 2.43, 2.94]}, "next_atom_beyond_those_A": 3.63, "Voronoi_volume_A3": 13.1, "from_the_nearest_W_site_A": 1.96, "Bader_charge_e": -1.08}, "over_the_lowest_form_eV": {"r²SCAN": 0.0}}], "lowest_form_over_the_lowest_state_of_B_here_eV": {"r²SCAN": 2.35, "PBEsol": 2.38, "RPBE": 2.22}}, {"defect": "B as an interstitial", "searched": {"PET-MAD": {"starts": 84, "forms": 12, "paths": 30}, "r²SCAN": {"forms": 3, "paths": 3, "further_tops_looked_at": 1}}, "forms": [{"form": "A", "B": {"height_A": 0.0, "neighbours_A": {"W": [2.28, 2.28, 2.33, 2.33, 2.34, 2.35, 2.49, 2.49]}, "next_atom_beyond_those_A": 3.29, "Voronoi_volume_A3": 10.9, "Bader_charge_e": -1.19}, "over_the_lowest_form_eV": {"r²SCAN": 0.0}}, {"form": "B", "B": {"height_A": 1.0, "neighbours_A": {"W": [2.12, 2.18, 2.28, 2.29, 2.32, 2.48, 2.65, 2.7]}, "next_atom_beyond_those_A": 3.6, "Voronoi_volume_A3": 11.1, "Bader_charge_e": -1.08}, "over_the_lowest_form_eV": {"r²SCAN": 1.82}}, {"form": "C", "B": {"height_A": 0.0, "neighbours_A": {"W": [2.05, 2.06, 2.31, 2.32, 2.37, 2.37]}, "next_atom_beyond_those_A": 3.51, "Voronoi_volume_A3": 12.0, "Bader_charge_e": -1.06}, "over_the_lowest_form_eV": {"r²SCAN": 2.19}}], "lowest_form_over_the_lowest_state_of_B_here_eV": {"r²SCAN": 0.0, "PBEsol": 0.0, "RPBE": 0.0}, "main_hops": [{"hop": 1, "between_forms": ["A", "C"], "atoms_that_move_A": [["B", 1.81]], "B_at_the_top": {"height_A": 0.0, "neighbours_A": {"W": [2.06, 2.06, 2.27, 2.27]}, "next_atom_beyond_those_A": 2.76, "Voronoi_volume_A3": 12.5, "Bader_charge_e": -0.93}, "top_over_its_two_ends_eV": {"r²SCAN": [2.43, 0.24]}, "top_over_the_lowest_form_eV": {"r²SCAN": 2.43}}, {"hop": 2, "between_forms": ["B", "C"], "atoms_that_move_A": [["B", 1.43]], "B_at_the_top": {"height_A": 0.39, "neighbours_A": {"W": [2.1, 2.17, 2.21, 2.23, 2.27]}, "next_atom_beyond_those_A": 2.91, "Voronoi_volume_A3": 12.2, "Bader_charge_e": -0.98}, "top_over_its_two_ends_eV": {"r²SCAN": [0.71, 0.33]}, "top_over_the_lowest_form_eV": {"r²SCAN": 2.52}}, {"hop": 3, "between_forms": ["A", "B"], "atoms_that_move_A": [["B", 2.91]], "B_at_the_top": {"height_A": 0.99, "neighbours_A": {"W": [2.08, 2.19, 2.23, 2.24, 2.29]}, "next_atom_beyond_those_A": 2.75, "Voronoi_volume_A3": 12.1, "Bader_charge_e": -0.98}, "top_over_its_two_ends_eV": {"r²SCAN": [2.91, 1.09]}, "top_over_the_lowest_form_eV": {"r²SCAN": 2.91}}], "lowest_route_along_[001]": {"hops_in_a_repeat": 3, "repeat_A": {"[001]": 1.58, "[1-30]": 5.01}, "highest_hop": 3, "migration_barrier_eV": {"r²SCAN": 2.91, "PBEsol": 2.8, "RPBE": 2.67}}, "lowest_route_along_[1-30]": {"hops_in_a_repeat": 3, "repeat_A": {"[001]": 1.58, "[1-30]": 5.01}, "highest_hop": 3, "migration_barrier_eV": {"r²SCAN": 2.91, "PBEsol": 2.8, "RPBE": 2.67}}}], "result": {"in the perfect crystal": {"carried_in_r²SCAN_by": "B as an interstitial", "activation_energy_eV": {"r²SCAN": 1.7, "PBEsol": 1.6, "RPBE": 1.57}}, "along [001]": {"carried_in_r²SCAN_by": "B as an interstitial", "activation_energy_eV": {"r²SCAN": 2.91, "PBEsol": 2.8, "RPBE": 2.67}}, "along [1-30]": {"carried_in_r²SCAN_by": "B as an interstitial", "activation_energy_eV": {"r²SCAN": 2.91, "PBEsol": 2.8, "RPBE": 2.67}}, "segregation_energy_eV_negative_if_bound": {"r²SCAN": -4.26, "PBEsol": -4.24, "RPBE": -3.93}, "easiest_top_over_the_lowest_state_in_the_perfect_crystal_eV": {"r²SCAN": -1.36, "PBEsol": -1.44, "RPBE": -1.26}, "easiest_direction_less_the_perfect_crystal_eV": {"r²SCAN": 1.21, "PBEsol": 1.2, "RPBE": 1.1}, "agreement": "The methods agree on the sign. In r²SCAN, PBEsol and RPBE the activation energy is higher along the boundary. They span 0.11 eV, or 9% of the largest.", "with_the_segregation_energy_counted": {"about": "That difference plus the segregation energy is the change in the activation energy of the flux of B, while it's dilute and in equilibrium with the perfect crystal. A strongly bound one soon fills its sites, and then gains less.", "easiest_direction_less_the_perfect_crystal_eV": {"r²SCAN": -3.05, "PBEsol": -3.05, "RPBE": -2.83}, "agreement": "The methods agree on the sign. In r²SCAN, PBEsol and RPBE that flux has a lower activation energy along the boundary. They span 0.22 eV, or 7% of the largest."}, "log10_rates": {"about": "The common logarithm of (kT/h) exp(−E/kT), per second, with that activation energy as E. The prefactor is assumed, and entropies and correlation are left out, so it may be off by a few powers of ten.", "at_100_C": {"easiest direction": {"r²SCAN": -26.4, "PBEsol": -24.9, "RPBE": -23.2, "spread": 3.2}, "perfect crystal": {"r²SCAN": -10.1, "PBEsol": -8.7, "RPBE": -8.3, "spread": 1.8}}, "at_400_C": {"easiest direction": {"r²SCAN": -8.6, "PBEsol": -7.8, "RPBE": -6.8, "spread": 1.8}, "perfect crystal": {"r²SCAN": 0.4, "PBEsol": 1.2, "RPBE": 1.4, "spread": 1.0}}}}, "structures": {"of": "B as an interstitial, at the boundary, relaxed in r²SCAN", "cell_A": [[7.9225, 5.0106, 0.0], [-7.9225, 5.0106, 0.0], [0.0, 0.0, 26.6772]], "boundary_at_z_A": 13.34, "symbols": "W W W W W W W W W W W W W W W W W W W W W W W W W W W W W W W W W W W W W W W W W W W W W W W W W W W W W W W W W W W W W W W W W W W W W W W W W W W W W W W W W W W W W W W W W W W W W W W W W W W W W W W W W W W W W W W W W W W W W W W W W W W W W W W W W W B", "lowest_form_A": [[-1.58, 9.49, 0.0], [-1.21, 6.52, 1.23], [-1.96, 6.52, 25.45], [1.58, 9.49, 0.0], [1.96, 6.52, 1.23], [1.21, 6.52, 25.45], [3.17, 4.48, 0.0], [3.54, 1.51, 1.23], [2.8, 1.51, 25.45], [4.75, 9.49, 0.0], [5.13, 6.52, 1.23], [4.38, 6.52, 25.45], [7.92, 9.49, 0.0], [8.3, 6.52, 1.23], [7.55, 6.52, 25.45], [-2.88, 8.52, 2.14], [-2.88, 5.5, 3.16], [-1.3, 7.52, 4.17], [-2.89, 9.52, 5.16], [-2.9, 6.51, 6.15], [-1.32, 8.51, 7.17], [-4.5, 5.5, 8.16], [-2.92, 7.5, 9.15], [-1.34, 9.51, 10.17], [-1.36, 6.5, 11.21], [-2.96, 8.47, 12.12], [-3.16, 5.56, 13.37], [-3.4, 8.53, 14.66], [-1.81, 6.49, 15.51], [-1.82, 9.54, 16.54], [-3.42, 7.51, 17.54], [-1.84, 5.5, 18.51], [-1.85, 8.51, 19.52], [-3.44, 6.51, 20.53], [-0.28, 9.52, 21.52], [-1.87, 7.52, 22.51], [-3.46, 5.5, 23.52], [-3.46, 8.52, 24.54], [0.29, 8.52, 2.14], [0.29, 5.5, 3.16], [1.87, 7.52, 4.17], [0.27, 9.52, 5.16], [0.27, 6.51, 6.15], [1.85, 8.52, 7.17], [-1.33, 5.51, 8.17], [0.25, 7.5, 9.16], [1.83, 9.51, 10.17], [1.83, 6.5, 11.18], [0.3, 8.49, 12.1], [0.0, 5.5, 13.33], [-0.31, 8.5, 14.59], [1.34, 6.49, 15.48], [1.33, 9.52, 16.51], [-0.25, 7.5, 17.53], [1.32, 5.51, 18.51], [1.32, 8.52, 19.51], [-0.27, 6.51, 20.52], [2.89, 9.52, 21.52], [1.3, 7.52, 22.51], [-0.29, 5.5, 23.52], [-0.29, 8.52, 24.53], [1.87, 3.51, 2.14], [1.88, 0.49, 3.16], [3.45, 2.51, 4.17], [1.86, 4.51, 5.16], [1.86, 1.5, 6.15], [3.44, 3.5, 7.16], [0.26, 0.49, 8.16], [1.83, 2.5, 9.13], [3.41, 4.52, 10.15], [3.38, 1.47, 11.14], [1.81, 3.52, 12.02], [1.58, 0.55, 13.31], [1.37, 3.46, 14.56], [2.95, 1.48, 15.54], [2.92, 4.52, 16.53], [1.33, 2.49, 17.52], [2.91, 0.49, 18.52], [2.9, 3.5, 19.51], [1.31, 1.5, 20.52], [4.48, 4.51, 21.52], [2.88, 2.51, 22.51], [1.29, 0.49, 23.52], [1.29, 3.51, 24.53], [3.46, 8.52, 2.14], [3.46, 5.5, 3.16], [5.04, 7.52, 4.17], [3.44, 9.52, 5.16], [3.44, 6.51, 6.16], [5.02, 8.52, 7.17], [1.84, 5.51, 8.16], [3.43, 7.5, 9.16], [5.0, 9.52, 10.17], [5.0, 6.48, 11.2], [3.49, 8.51, 12.1], [3.17, 5.54, 13.34], [2.85, 8.51, 14.58], [4.5, 6.51, 15.49], [4.51, 9.51, 16.51], [2.91, 7.5, 17.52], [4.5, 5.51, 18.52], [4.49, 8.52, 19.51], [2.9, 6.51, 20.52], [6.06, 9.52, 21.52], [4.47, 7.52, 22.51], [2.88, 5.5, 23.52], [2.88, 8.52, 24.54], [6.63, 8.52, 2.14], [6.63, 5.5, 3.16], [8.21, 7.52, 4.17], [6.61, 9.52, 5.16], [6.61, 6.51, 6.15], [8.19, 8.51, 7.16], [5.01, 5.5, 8.17], [6.59, 7.5, 9.15], [8.15, 9.54, 10.13], [8.15, 6.49, 11.16], [6.65, 8.5, 12.09], [6.34, 5.5, 13.34], [6.04, 8.49, 14.58], [7.69, 6.5, 15.47], [7.68, 9.52, 16.5], [6.08, 7.5, 17.52], [7.67, 5.51, 18.51], [7.66, 8.52, 19.51], [6.07, 6.51, 20.52], [9.23, 9.52, 21.52], [7.64, 7.52, 22.51], [6.05, 5.5, 23.52], [6.05, 8.52, 24.53], [3.17, 2.25, 13.34]], "top_of_the_easiest_route_A": [[-1.58, 9.49, 0.0], [-1.21, 6.52, 1.23], [-1.96, 6.52, 25.45], [1.58, 9.49, 0.0], [1.96, 6.52, 1.23], [1.21, 6.52, 25.45], [3.17, 4.48, 0.0], [3.54, 1.51, 1.23], [2.8, 1.51, 25.45], [4.75, 9.49, 0.0], [5.13, 6.52, 1.23], [4.38, 6.52, 25.45], [7.92, 9.49, 0.0], [8.3, 6.52, 1.23], [7.55, 6.52, 25.45], [-2.86, 8.51, 2.14], [-2.86, 5.48, 3.16], [-1.27, 7.49, 4.17], [-2.85, 9.48, 5.16], [-2.85, 6.47, 6.16], [-1.26, 8.47, 7.17], [-4.43, 5.46, 8.18], [-2.83, 7.45, 9.18], [-1.21, 9.43, 10.18], [-1.22, 6.32, 11.05], [-2.17, 8.2, 12.37], [-3.23, 5.51, 13.36], [-3.57, 8.63, 14.55], [-1.91, 6.59, 15.46], [-1.92, 9.59, 16.51], [-3.5, 7.57, 17.51], [-1.91, 5.56, 18.51], [-1.91, 8.56, 19.51], [-3.49, 6.55, 20.52], [-0.32, 9.55, 21.52], [-1.9, 7.55, 22.51], [-3.48, 5.52, 23.52], [-3.47, 8.53, 24.53], [0.3, 8.51, 2.14], [0.32, 5.48, 3.16], [1.9, 7.5, 4.17], [0.32, 9.48, 5.16], [0.32, 6.47, 6.15], [1.92, 8.47, 7.16], [-1.27, 5.44, 8.12], [0.36, 7.45, 9.13], [1.94, 9.49, 10.18], [1.88, 6.42, 11.1], [0.58, 8.43, 12.19], [-0.12, 5.62, 13.34], [-0.34, 8.61, 14.61], [1.24, 6.59, 15.5], [1.27, 9.6, 16.54], [-0.33, 7.57, 17.52], [1.25, 5.57, 18.51], [1.26, 8.56, 19.51], [-0.32, 6.55, 20.52], [2.85, 9.55, 21.52], [1.27, 7.55, 22.51], [-0.31, 5.52, 23.52], [-0.3, 8.53, 24.53], [1.89, 3.5, 2.14], [1.9, 0.47, 3.16], [3.49, 2.48, 4.17], [1.9, 4.47, 5.15], [1.9, 1.46, 6.16], [3.5, 3.45, 7.17], [0.33, 0.44, 8.17], [1.9, 2.44, 9.16], [3.5, 4.42, 10.17], [3.46, 1.52, 11.24], [1.72, 3.5, 12.1], [1.57, 0.61, 13.38], [1.15, 3.57, 14.6], [2.86, 1.58, 15.5], [2.83, 4.58, 16.51], [1.26, 2.56, 17.54], [2.85, 0.55, 18.52], [2.85, 3.55, 19.51], [1.26, 1.54, 20.52], [4.44, 4.54, 21.52], [2.85, 2.54, 22.51], [1.27, 0.51, 23.52], [1.28, 3.52, 24.53], [3.47, 8.51, 2.14], [3.48, 5.48, 3.16], [5.07, 7.49, 4.17], [3.48, 9.49, 5.16], [3.5, 6.47, 6.15], [5.07, 8.46, 7.16], [1.91, 5.44, 8.13], [3.5, 7.44, 9.15], [5.04, 9.44, 10.16], [5.05, 6.37, 11.2], [3.56, 8.42, 12.14], [2.91, 5.7, 13.46], [2.8, 8.6, 14.6], [4.42, 6.58, 15.51], [4.43, 9.6, 16.52], [2.84, 7.56, 17.53], [4.42, 5.56, 18.52], [4.43, 8.56, 19.51], [2.85, 6.55, 20.52], [6.02, 9.55, 21.52], [4.43, 7.55, 22.51], [2.86, 5.52, 23.52], [2.87, 8.53, 24.53], [6.64, 8.51, 2.14], [6.65, 5.48, 3.16], [8.24, 7.49, 4.17], [6.65, 9.48, 5.15], [6.66, 6.47, 6.16], [8.24, 8.46, 7.16], [5.08, 5.44, 8.17], [6.64, 7.43, 9.16], [8.22, 9.44, 10.1], [8.2, 6.43, 11.18], [6.65, 8.47, 12.1], [6.35, 5.65, 13.4], [5.96, 8.55, 14.59], [7.6, 6.57, 15.52], [7.58, 9.6, 16.52], [6.01, 7.56, 17.53], [7.6, 5.56, 18.53], [7.6, 8.57, 19.51], [6.02, 6.55, 20.52], [9.19, 9.55, 21.52], [7.6, 7.55, 22.51], [6.02, 5.52, 23.52], [6.04, 8.53, 24.53], [3.84, 4.01, 12.35]]}, "run_times": ["search for forms and paths on the learned potential PET-MAD, 11 runs (128 to 131 atoms): 1 to 263 s each on 8 vCPUs (AMD EPYC, AMD EPYC 9755, Intel Xeon).", "search for forms and paths on the learned potential PET-MAD, 2 runs (130 to 131 atoms): 27 to 687 s each on 16 vCPUs (AMD EPYC, AMD EPYC 9755).", "r²SCAN relaxations of forms, paths and saddles in the DFT code, 10 runs (128 to 131 atoms): 159 to 2,914 s each on 8 vCPUs (AMD EPYC, Intel Xeon).", "force constants on the learned potential PET-MAD, from which DFT's optimiser starts (130 atoms): 44 s on 8 vCPUs (AMD EPYC 9755).", "r²SCAN relaxations of forms, paths and saddles in the DFT code (130 atoms): 10 s on one H100.", "r²SCAN single point, with a search for lower electronic states, in the DFT code, 9 runs (128 to 131 atoms): 28 to 42 s each on one H100.", "PBEsol stresses of the perfect crystal, for its lattice, in the DFT code (1 atoms): 4 s on 16 vCPUs (AMD EPYC).", "PBEsol single point, with a search for lower electronic states, in the DFT code, 4 runs (129 to 131 atoms): 17 to 28 s each on one H100.", "RPBE stresses of the perfect crystal, for its lattice, in the DFT code (1 atoms): 5 s on 16 vCPUs (AMD EPYC).", "RPBE single point, with a search for lower electronic states, in the DFT code, 4 runs (128 to 131 atoms): 14 to 26 s each on one H100.", "r²SCAN single point, with a search for lower electronic states, in the DFT code, 2 runs (128 to 130 atoms): 241 to 493 s each on 16 vCPUs (AMD EPYC).", "PBEsol single point, with a search for lower electronic states, in the DFT code, 2 runs (128 to 130 atoms): 88 to 247 s each on 16 vCPUs (AMD EPYC).", "RPBE single point, with a search for lower electronic states, in the DFT code, 2 runs (128 to 130 atoms): 81 to 283 s each on 16 vCPUs (AMD EPYC).", "PBEsol single point, with a search for lower electronic states, in the DFT code, 2 runs (128 to 129 atoms): 14 to 16 s each on one H200.", "r²SCAN single point, with a search for lower electronic states, in the DFT code (129 atoms): 30 s on one H200.", "RPBE single point, with a search for lower electronic states, in the DFT code, 2 runs (129 atoms): 15 to 21 s each on one H200."]}